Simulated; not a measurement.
{"step": "P2* → 2 P*", "face": "Ir(211)", "method": "r²SCAN+rVV10 single points in two plane-wave PAW programs, our DFT code and VASP 6.6.1 (at 600 eV, mostly on its GW or hard potentials, with real-space projectors and from a rough start in RPBE), on a saddle and the minima on its two sides, as rev-vdW-DF2 made them from a learned potential's path. They share the slab of 72 atoms, the k-mesh and the smearing. Both values are without spin, so that they can be compared. rev-vdW-DF2 found no moment at the saddle, though r²SCAN may have a lower, magnetic state. The minima needn't be the lowest states of the reactants and products, and a star marks what is adsorbed. This tests the programs, and says nothing of the functional's own error.", "bonded": {"before": "P to 4 Ir; P to 3 Ir", "top": "P to 4 Ir; P to 3 Ir", "after": "P to 4 Ir; P to 3 Ir"}, "top_above_the_minimum_before_it_eV": {"our DFT code": 0.063, "VASP": 0.062, "difference": "0.001 eV, of values near zero"}, "top_above_the_minimum_after_it_eV": {"our DFT code": 0.632, "VASP": 0.635, "difference": "0.003 eV, 0.5% of their mean size"}, "run_times": ["r²SCAN+rVV10 single point on a slab in our DFT code, with a search for lower electronic states, 3 runs (74 atoms): 156 to 224 s each on 16 vCPUs (AMD EPYC, Intel Xeon)."]}